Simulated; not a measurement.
{"formula": "Fr3Rb2AuSb2", "space_group": "R-3m", "property": "orbital make-up of the electronic states", "method": {"name": "r²SCAN+rVV10, with Löwdin's projections of the states", "program": "our DFT code", "known_error": "In our tests on 61 crystals, our DFT code and VASP agreed within 0.05 eV on a centre and 1 point on a share nine times in ten, but another choice of orbitals often changes a share by 10 to 60% of itself, and typically moves a centre by 0.1 eV, or by 0.3 for an early metal's d and 0.7 for a metal's p."}, "notes": ["Our DFT code projects the states on free atoms' orbitals, made orthogonal by Löwdin's method, and our own script averages over energy, so counts and shares are approximate.", "A shell's centre is the mean energy of the middle 80% of its filled states, over all its element's atoms, and its marks are the means around their 10% and 90% points. Its count includes its share of the bonds, so a formally empty shell has one too.", "Energies are from the valence-band top, and states are counted down to −12 eV, or −17 for Rb 4p, Sb 5s and Sb 5p. A shell may have gaps between its marks, so its centre is a mean and needn't be a level. Weight in a distant band can pull a mark far out, and the centre too.", "The shares of the highest filled and the lowest empty state are means over any states that are degenerate with them. Those within 0.3 eV can differ, since a flatter band nearby can outweigh that state.", "These states are calculated without spin–orbit coupling, which would split Au 5d, Rb 4p and Sb 5p.", "The remaining notes are on the crystal's structure and ground state.", "Nearly all the compounds of Fr from which the hull is built are copies of like elements' compounds, so a missing competing phase is likelier than usual.", "Without spin–orbit coupling, a narrow gap in r²SCAN+rVV10 of a compound of Sb, Te, Hg or Tl can be too wide as well as too narrow.", "With spin–orbit coupling a gap in r²SCAN+rVV10 is usually too narrow, so it needn't be nearer the real one than the gap without."], "caution": "Some of these results are doubtful; see the notes after them.", "structure": {"cell": {"a": 6.356, "c": 29.586}, "sites": [["Fr", "3a", 0, 0, 0], ["Fr", "6c", 0, 0, 0.1387], ["Rb", "6c", 0, 0, 0.284], ["Au", "3b", 0, 0, 0.5], ["Sb", "6c", 0, 0, 0.4098]], "relaxed_in": "r²SCAN+rVV10", "starting_structure": "a guess, made by putting other elements into another crystal's structure, with its cell estimated from like compounds, by learned potentials and a fit to DFT's volumes"}, "values": {"filled_shells": {"Rb 4p": {"electrons_per_atom": 6.0, "centre_eV": -12.31, "lower_mark_eV": -12.4, "upper_mark_eV": -12.3}, "Au 5d": {"electrons_per_atom": 9.8, "centre_eV": -3.67, "lower_mark_eV": -4.0, "upper_mark_eV": -3.2}, "Sb 5s": {"electrons_per_atom": 1.8, "centre_eV": -7.94, "lower_mark_eV": -8.9, "upper_mark_eV": -6.0}, "Sb 5p": {"electrons_per_atom": 4.6, "centre_eV": -0.8, "lower_mark_eV": -2.9, "upper_mark_eV": -0.2}}, "shares_within_0.3_eV_of_the_valence_band_top_percent": {"Sb 5p": 80, "Au 5d": 6, "the rest": 13}, "shares_within_0.3_eV_of_the_conduction_band_bottom_percent": {"Sb 5s": 24, "Sb 5p": 8, "Au 5d": 4, "the rest": 64}, "shares_of_the_highest_filled_state_percent": {"Sb 5p": 87, "Au 5d": 6, "the rest": 7}, "shares_of_the_lowest_empty_state_percent": {"Sb 5s": 27, "Au 5d": 4, "Sb 5p": 2, "the rest": 67}}, "ground_state": {"method": "r²SCAN+rVV10", "program": "our DFT code", "energy_above_hull_meV_per_atom": 0, "magnetic_order": "none"}, "notes_on_the_results": {"notes": ["The highest energy at which Rb 4p holds most of the states is −12.25 eV, and the next band begins 2.60 eV above that.", "The rest of the states lies in shells that aren't named, such as most elements' outer s, or in no orbital, as between the atoms. At the conduction-band bottom it is so large that the named shells are a poor description. Most metals' empty p shells aren't projected on, so their neighbours' counts and shares take in part of that weight."]}, "run_times": {"this_property": ["Our DFT code, r²SCAN+rVV10 single point with density of states (8 atoms, 5×5×5 k-mesh, 10×10×10 k-mesh for the density of states): 37 s on 16 vCPUs (Intel Xeon)."]}}